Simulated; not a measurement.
{"material": "Fm-3m HfO₂(111) on I4₁/a ZrGeO₄(112)", "family": "junctions of semiconductors and insulators", "design": {"substrate": "ZrGeO4", "film": "HfO2 Fm-3m", "fit": 1}, "method": "One abrupt interface between two stoichiometric slabs in vacuum, at 0 K, with the film strained to the substrate. Indices are on the axes of each space group's standard setting. Each crystal was relaxed beforehand in r²SCAN+rVV10 in VASP. The learned potential PET-MAD ranked its faces and endings, and with D3 chose the arrangement, and but for magnetic metals and some other magnets set the film's thinning and inner displacements and each slab's far face, which DFT holds as they are. r²SCAN+rVV10 in our DFT code (PAW, 480 eV, dipole correction) relaxed up to 6 Å on each side of the interface, and the same atoms of each slab alone, for up to three pairs of endings. The values are those of the pair with the highest work of separation less the cost of its two cuts, which is the potential's less what the bare slabs gain in DFT. Band edges are those of the unstrained bulk crystals in HSE06, plus any spin–orbit shift from r²SCAN in VASP, lined up by the atoms' potentials in each slab's middle, and followed to the interface along any field there.", "check_against_measurements": {"summary": "The valence offsets were compared with published measurements on 103 pairs, whatever face was measured, and the conduction offsets on 40, many of them derived from measured gaps. They were 0.91 and 0.93 eV off (root mean square). Half of the valence offsets were within 0.38 eV, but 19 missed by over 1 eV, and the worst by 3.9 eV. Sorted afterwards, those with a face that is said to be made neutral by a partly filled plane, or with a warning of a field, did no better than predicting no change, and those with a gap of over 6 eV were about 1.2 eV off. The work and the dipole are unchecked. About a fifth of the library was added after this comparison: most of its magnets, ordered alloys and semimetals, every crystal of over 24 atoms, and those with Pr, Nd or a noble gas.", "properties": {"valence offset": {"bar": "missed, with a mean error in a change of 0.92 eV, against a bar of 0.35 and 1.76 for predicting no change", "least_change_taken_as_resolved": "0.95 eV"}, "conduction offset": {"bar": "missed, with a mean error in a change of 0.70 eV, against a bar of 0.35 and 1.42 for predicting no change", "least_change_taken_as_resolved": "0.95 eV"}}}, "known_limit": "Our DFT code often warns that a k-mesh, which is shifted off Γ, lacks the crystal's symmetry. For 107 bulk crystals with that warning, the HSE06 gaps were within 0.1 eV of VASP's. Its effect on the slabs is untested.", "warnings": ["Nothing tests how far the two crystals would react in time, or whether this interface could be grown. Other faces, endings or oxygen contents can give very different values."], "substrate": {"formula": "ZrGeO4", "space_group": "I4_1/a", "lattice_lengths_A": [4.869, 4.869, 10.553], "face": "(112)", "cells_in_the_ending": 1, "outer_planes_before_relaxing": "O, O₂ at 0.4 Å, Zr₂Ge₂O at 1.1 Å, O at 1.3 Å", "on_the_relaxed_bare_face": "each element's outermost atom lies at a depth of 0.0 Å for O, 1.0 Å for Ge and 1.0 Å for Zr", "hse06_gap_eV": 5.82, "r2scan_rvv10_gap_without_spin_orbit_coupling_eV": 4.63, "spin_orbit_coupling_included": true, "bare_ionisation_energy_eV": 8.63, "bare_electron_affinity_eV": 2.8}, "film": {"formula": "HfO2", "space_group": "Fm-3m", "lattice_lengths_A": [5.038, 5.038, 5.038], "face": "(111)", "cells_in_the_ending": 1, "outer_planes_before_relaxing": "O, Hf at 0.7 Å, O at 1.5 Å, O at 2.9 Å", "on_the_relaxed_bare_face": "each element's outermost atom lies at a depth of 0.0 Å for O and 0.8 Å for Hf", "note": "The lattice lengths are the unstrained crystal's, and the bare levels the strained film's.", "hse06_gap_eV": 5.43, "r2scan_rvv10_gap_without_spin_orbit_coupling_eV": 4.29, "spin_orbit_coupling_included": true, "bare_ionisation_energy_eV": 7.98, "bare_electron_affinity_eV": 2.54}, "fit": "4 cells of HfO₂(111) on 1 of ZrGeO₄(112), with [1-21] along [11-1], in 43.4 Å² and 168 atoms; the film is strained by +2.1% and −3.4% in the plane and +1.0% along its normal", "values": {"valence_offset_eV": 0.41, "conduction_offset_eV": 0.02, "work_of_separation_J_per_m2": 2.86, "shortest_distance_across_A": 1.8, "interface_dipole_eV": -0.24, "alignment": "between types I and II, as the two conduction edges are nearly level"}, "standard_errors": {}, "definitions": {"valence_offset_eV": "The film's valence edge less the substrate's.", "conduction_offset_eV": "The film's conduction edge less the substrate's.", "work_of_separation_J_per_m2": "The energy to part the interface into two relaxed slabs, with the film still strained.", "shortest_distance_across_A": "The shortest distance between an atom of the substrate and one of the film.", "interface_dipole_eV": "How far joining raises the film's levels against the substrate's, from where a common vacuum level puts them."}, "search": ["the learned potential PET-MAD, with D3's dispersion, relaxed 32 placings, and has a work of separation of 2.80 J/m² for this one", "ZrGeO₄ ends, before relaxing and in one cell of its face, in O, O₂ at 0.4 Å, Zr₂Ge₂O at 1.1 Å, O at 1.3 Å", "HfO₂ ends, before relaxing and in one cell of its face, in O, Hf at 0.7 Å, O at 1.5 Å, O at 2.9 Å"], "other_endings": [], "bonding": "shortest distance across 1.80 Å (O–Ge, the film's atom first); contacts within 1.17 times their covalent radii and 0.7 Å of both atoms' shortest: O–Ge 2.3 per nm² at 1.80 Å, Hf–O 9.2 per nm² at 1.99–2.67 Å, O–Zr 4.6 per nm² at 2.14–2.22 Å", "structure": {"cell_A": [[6.3, 0.0, 0.0], [0.0, 6.885, 0.0], [0.0, 0.0, 53.76]], "symbols": "O O O O Zr Zr Ge Ge O O O O O O O O Zr Zr Ge Ge O O O O O O O O Zr Zr Ge Ge O O O O O O O O Zr Zr Ge Ge O O O O O O O O Zr Zr Ge Ge O O O O O O O O Zr Zr Ge Ge O O O O O O O O Zr Zr Ge Ge O O O O O Hf O O Hf O O Hf O O Hf O O Hf O O Hf O O Hf O O Hf O O Hf O O Hf O O Hf O O Hf O O Hf O O Hf O O Hf O O Hf O O Hf O O Hf O O Hf O O Hf O O Hf O O Hf O O Hf O O Hf O O Hf O O Hf O O Hf O O Hf O", "substrate_atoms": 84, "positions_from_the_learned_potential_A": [[2.78, 5.82, 6.97], [2.56, 1.8, 7.42], [4.8, 3.3, 7.24], [5.28, 0.25, 7.59], [4.37, 5.18, 8.01], [1.41, 6.76, 8.08], [4.37, 1.78, 7.96], [1.46, 3.25, 8.17], [0.51, 4.76, 7.93], [0.6, 1.88, 8.82], [2.83, 3.96, 8.99], [3.12, 6.64, 9.26], [4.5, 2.04, 9.76], [4.8, 4.83, 10.13], [0.57, 6.58, 10.11], [0.93, 3.62, 10.75], [6.3, 1.69, 10.91], [3.21, 3.44, 10.98], [0.03, 5.12, 10.96], [3.18, 0.02, 10.99], [2.24, 1.51, 11.15], [2.65, 5.38, 11.71], [4.74, 0.34, 11.74], [4.98, 3.12, 12.09], [0.14, 5.49, 12.68], [0.37, 1.4, 13.04], [2.48, 3.23, 13.08], [2.83, 0.21, 13.62], [1.93, 5.16, 13.83], [5.08, -0.0, 13.83], [1.93, 1.72, 13.83], [5.08, 3.44, 13.83], [4.17, 4.95, 14.03], [4.53, 1.93, 14.57], [0.33, 3.77, 14.62], [0.56, 6.56, 14.97], [2.02, 2.04, 15.57], [2.25, 4.84, 15.92], [4.36, 6.68, 15.97], [4.71, 3.65, 16.51], [3.81, 1.72, 16.71], [0.66, 3.44, 16.71], [3.81, 5.16, 16.71], [0.66, -0.0, 16.71], [6.05, 1.51, 16.91], [0.11, 5.37, 17.46], [2.21, 0.32, 17.5], [2.44, 3.12, 17.85], [3.91, 5.49, 18.45], [4.14, 1.4, 18.8], [6.24, 3.23, 18.85], [0.29, 0.21, 19.39], [5.69, 5.16, 19.59], [2.54, -0.0, 19.59], [5.69, 1.72, 19.59], [2.54, 3.44, 19.59], [1.63, 4.95, 19.8], [1.99, 1.93, 20.34], [4.09, 3.77, 20.39], [4.32, 6.56, 20.74], [5.79, 2.06, 21.33], [6.02, 4.83, 21.67], [1.82, 6.67, 21.73], [2.19, 3.66, 22.28], [1.28, 1.73, 22.47], [4.43, 3.43, 22.48], [1.26, 5.15, 22.45], [4.42, 0.0, 22.47], [3.52, 1.51, 22.67], [3.91, 5.38, 23.25], [5.98, 0.35, 23.25], [6.2, 3.14, 23.64], [1.33, 5.45, 24.18], [1.62, 1.42, 24.54], [3.72, 3.22, 24.66], [4.08, 0.22, 25.17], [3.12, 5.18, 25.33], [0.02, 0.05, 25.34], [3.16, 1.71, 25.39], [0.04, 3.49, 25.37], [5.42, 4.96, 25.73], [5.76, 1.99, 26.1], [1.61, 3.73, 26.16], [1.77, 6.56, 26.35], [4.34, 0.03, 46.79], [2.08, 0.03, 45.96], [3.24, 1.75, 45.22], [2.1, 0.03, 43.81], [3.17, 1.75, 43.06], [4.21, 0.03, 42.31], [3.08, 1.75, 40.85], [4.15, 0.03, 40.11], [2.07, 0.03, 39.37], [4.13, 0.03, 37.92], [2.05, 0.03, 37.17], [3.12, 1.75, 36.43], [2.03, 0.03, 34.98], [3.1, 1.75, 34.24], [4.17, 0.03, 33.49], [3.17, 1.79, 31.99], [4.12, 0.04, 31.29], [1.95, 0.06, 30.73], [3.93, 0.13, 29.15], [2.1, 0.01, 28.28], [3.22, 1.86, 27.18], [4.34, 3.47, 46.79], [2.08, 3.47, 45.96], [3.24, 5.19, 45.22], [2.1, 3.47, 43.81], [3.17, 5.19, 43.06], [4.21, 3.47, 42.31], [3.08, 5.19, 40.85], [4.15, 3.47, 40.11], [2.07, 3.47, 39.37], [4.13, 3.47, 37.92], [2.05, 3.47, 37.17], [3.12, 5.19, 36.43], [2.03, 3.47, 34.98], [3.1, 5.19, 34.24], [4.17, 3.47, 33.49], [3.13, 5.15, 31.95], [4.18, 3.45, 31.28], [1.77, 3.44, 30.54], [3.86, 3.29, 29.21], [1.96, 3.49, 28.29], [3.35, 5.03, 27.45], [1.19, 1.75, 46.79], [5.23, 1.75, 45.96], [0.09, 3.47, 45.22], [5.25, 1.75, 43.81], [0.02, 3.47, 43.06], [1.06, 1.75, 42.31], [6.23, 3.47, 40.85], [1.0, 1.75, 40.11], [5.22, 1.75, 39.37], [0.98, 1.75, 37.92], [5.2, 1.75, 37.17], [6.27, 3.47, 36.43], [5.18, 1.75, 34.98], [6.25, 3.47, 34.24], [1.02, 1.75, 33.49], [6.12, 3.49, 32.09], [0.95, 1.74, 31.32], [5.36, 1.72, 30.44], [1.1, 1.64, 28.82], [5.18, 1.78, 28.27], [6.12, 3.54, 28.03], [1.19, 5.19, 46.79], [5.23, 5.19, 45.96], [0.09, 0.02, 45.22], [5.25, 5.19, 43.81], [0.02, 0.02, 43.06], [1.06, 5.19, 42.31], [6.23, 0.03, 40.85], [1.0, 5.19, 40.11], [5.22, 5.19, 39.37], [0.98, 5.19, 37.92], [5.2, 5.19, 37.17], [6.27, 0.03, 36.43], [5.18, 5.19, 34.98], [6.25, 0.03, 34.24], [1.02, 5.19, 33.49], [6.11, 6.88, 32.09], [0.98, 5.2, 31.28], [5.26, 5.21, 30.42], [1.17, 5.31, 29.01], [5.14, 5.21, 28.38], [5.84, 6.86, 27.51]], "relaxed_positions_A": [[2.78, 5.82, 6.97], [2.56, 1.8, 7.42], [4.8, 3.3, 7.24], [5.28, 0.25, 7.59], [4.37, 5.18, 8.01], [1.41, 6.76, 8.08], [4.37, 1.78, 7.96], [1.46, 3.25, 8.17], [0.51, 4.76, 7.93], [0.6, 1.88, 8.82], [2.83, 3.96, 8.99], [3.12, 6.64, 9.26], [4.5, 2.04, 9.76], [4.8, 4.83, 10.13], [0.57, 6.58, 10.11], [0.93, 3.62, 10.75], [6.3, 1.69, 10.91], [3.21, 3.44, 10.98], [0.03, 5.12, 10.96], [3.18, 0.02, 10.99], [2.24, 1.51, 11.15], [2.65, 5.38, 11.71], [4.74, 0.34, 11.74], [4.98, 3.12, 12.09], [0.14, 5.49, 12.68], [0.37, 1.4, 13.04], [2.48, 3.23, 13.08], [2.83, 0.21, 13.62], [1.93, 5.16, 13.83], [5.08, 0.0, 13.83], [1.93, 1.72, 13.83], [5.08, 3.44, 13.83], [4.17, 4.95, 14.03], [4.53, 1.93, 14.57], [0.33, 3.77, 14.62], [0.56, 6.56, 14.97], [2.02, 2.04, 15.57], [2.25, 4.84, 15.92], [4.36, 6.68, 15.97], [4.71, 3.65, 16.51], [3.81, 1.72, 16.71], [0.66, 3.44, 16.71], [3.81, 5.16, 16.71], [0.66, 0.0, 16.71], [6.05, 1.51, 16.91], [0.11, 5.37, 17.46], [2.21, 0.32, 17.5], [2.44, 3.12, 17.85], [3.91, 5.49, 18.45], [4.14, 1.4, 18.8], [6.24, 3.23, 18.85], [0.29, 0.21, 19.39], [5.69, 5.16, 19.59], [2.54, 0.0, 19.59], [5.69, 1.72, 19.59], [2.54, 3.44, 19.59], [1.63, 4.95, 19.8], [1.99, 1.93, 20.34], [4.09, 3.77, 20.39], [4.32, 6.56, 20.74], [5.79, 2.06, 21.33], [6.01, 4.83, 21.67], [1.83, 6.67, 21.73], [2.18, 3.65, 22.27], [1.27, 1.72, 22.47], [4.42, 3.44, 22.48], [1.26, 5.15, 22.45], [4.42, 0.0, 22.47], [3.52, 1.51, 22.67], [3.9, 5.38, 23.24], [5.97, 0.34, 23.25], [6.19, 3.15, 23.64], [1.32, 5.44, 24.19], [1.61, 1.42, 24.55], [3.72, 3.22, 24.67], [4.07, 0.22, 25.17], [3.11, 5.18, 25.34], [0.01, 0.04, 25.35], [3.15, 1.71, 25.39], [0.03, 3.48, 25.38], [5.41, 4.96, 25.74], [5.75, 1.98, 26.11], [1.6, 3.72, 26.16], [1.76, 6.56, 26.35], [4.34, 0.02, 46.8], [2.09, 0.02, 45.97], [3.25, 1.74, 45.22], [2.11, 0.02, 43.82], [3.17, 1.74, 43.07], [4.22, 0.02, 42.32], [3.09, 1.74, 40.86], [4.16, 0.02, 40.12], [2.08, 0.02, 39.38], [4.14, 0.02, 37.92], [2.06, 0.02, 37.18], [3.13, 1.74, 36.44], [2.04, 0.02, 34.99], [3.11, 1.74, 34.24], [4.18, 0.02, 33.5], [3.16, 1.79, 31.99], [4.13, 0.04, 31.3], [1.95, 0.06, 30.72], [3.93, 0.12, 29.16], [2.1, 0.01, 28.29], [3.21, 1.85, 27.19], [4.34, 3.46, 46.8], [2.09, 3.46, 45.97], [3.25, 5.18, 45.22], [2.11, 3.46, 43.82], [3.17, 5.18, 43.07], [4.22, 3.46, 42.32], [3.09, 5.19, 40.86], [4.16, 3.47, 40.12], [2.08, 3.47, 39.38], [4.14, 3.47, 37.92], [2.06, 3.47, 37.18], [3.13, 5.19, 36.44], [2.04, 3.47, 34.99], [3.11, 5.19, 34.24], [4.18, 3.47, 33.5], [3.13, 5.14, 31.96], [4.19, 3.45, 31.28], [1.77, 3.44, 30.53], [3.85, 3.3, 29.22], [1.96, 3.49, 28.3], [3.34, 5.03, 27.46], [1.19, 1.74, 46.8], [5.24, 1.74, 45.97], [0.1, 3.46, 45.22], [5.26, 1.74, 43.82], [0.02, 3.46, 43.07], [1.07, 1.74, 42.32], [6.24, 3.47, 40.86], [1.01, 1.74, 40.12], [5.23, 1.74, 39.38], [0.99, 1.74, 37.92], [5.21, 1.74, 37.18], [6.28, 3.47, 36.44], [5.19, 1.74, 34.99], [6.26, 3.47, 34.24], [1.03, 1.74, 33.5], [6.13, 3.49, 32.1], [0.96, 1.74, 31.32], [5.36, 1.72, 30.44], [1.1, 1.64, 28.83], [5.18, 1.77, 28.28], [6.11, 3.54, 28.04], [1.19, 5.19, 46.8], [5.24, 5.19, 45.97], [0.1, 0.02, 45.22], [5.26, 5.19, 43.82], [0.02, 0.02, 43.07], [1.07, 5.19, 42.32], [6.24, 0.02, 40.86], [1.01, 5.19, 40.12], [5.23, 5.19, 39.38], [0.99, 5.19, 37.92], [5.21, 5.19, 37.18], [6.28, 0.02, 36.44], [5.19, 5.19, 34.99], [6.26, 0.02, 34.24], [1.03, 5.19, 33.5], [6.12, 6.88, 32.09], [0.99, 5.2, 31.29], [5.26, 5.2, 30.44], [1.15, 5.31, 29.01], [5.14, 5.2, 28.39], [5.83, 6.85, 27.51]], "largest_force_eV_per_A": 0.011}, "run_times": ["structure search with the learned potential PET-MAD and D3 (168 atoms): 498 s on 16 vCPUs (AMD EPYC).", "r²SCAN+rVV10 potentials and edges of a bulk crystal in our DFT code, 2 runs (3 to 12 atoms): 6 to 7 s each on 16 vCPUs (AMD EPYC, Intel Xeon).", "HSE06 band edges of a bulk crystal in our DFT code, 2 runs (3 to 12 atoms): 8 to 14 s each on 16 vCPUs (AMD EPYC, Intel Xeon).", "r²SCAN+rVV10 relaxation of a slab in our DFT code, 3 runs (84 to 168 atoms): 86 to 621 s each on 16 vCPUs (AMD EPYC, Intel Xeon).", "r²SCAN+rVV10 single point of a slab in our DFT code, 3 runs (84 to 168 atoms): 57 to 293 s each on 16 vCPUs (Intel Xeon)."]}